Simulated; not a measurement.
{"property": "nucleation of a metal on a surface: a small cluster, flat against heaped", "metal": "Cu", "atoms": 6, "substrate": "bare RuAl(110)", "series": ["Cu clusters on bare RuAl(110), by the number of atoms", "Clusters of 6 atoms on bare RuAl(110), by the metal", "Clusters of 6 Cu atoms, by the substrate"], "slab": "The slab was cut from the bulk crystal, with 4 atomic layers. The lowest 2 are held at the bulk's places. Its cell has 64 atoms. In r²SCAN+rVV10 this slab is slightly lower with weak magnetic moments, which may be an artefact of the functional.", "method": "Plane-wave PAW DFT, with a dipole correction, a 3×3 k-mesh and 0.15 eV of Gaussian smearing, from which the energies are extrapolated to none. PBEsol (cutoff 420 eV) chose the structures. r²SCAN+rVV10 (450 eV) and RPBE (420 eV) relaxed those again wherever they give a value, with no wider search. All are on r²SCAN+rVV10's lattice. In the DFT code each final energy had a search for lower electronic states with collinear spins, which doesn't try every magnetic order. There is no spin–orbit, zero-point or thermal term, and no vibrations were calculated. The free atom is in each method's lowest state, which needn't be the real atom's.", "search": "The learned potentials PET-MAD-S v1.6.0 and PET-OMat-S v1.0.0 (with D3) and a third one relaxed 490 random, grown and altered starts, and any that split or came within 4.3 Å of its periodic image was dropped. PBEsol at 420 eV on a 2×2 k-mesh shifted off Γ began to relax 23 of their low structures, and went on with 6, of which 4 had the full settings. A potential also chose some of the relaxations' steps, but every structure here ends on DFT's own forces (at most 0.06 eV/Å, or 0.08 in the other relaxed methods).", "definitions": "A cluster is heaped if an atom sits on top of others, or stands over 1.2 Å above one and clearly further from the slab, so an upright one counts. Any other is called flat, and can be tilted, puckered or even three-dimensional. Either may be a saddle. One under which a bond of the slab has parted counts apart, as reacted. Reactions, alloying and defects weren't searched for. But for their difference, the energies are of the lower of flat and heaped, and a positive binding is a gain.", "known_errors": "This method missed our own marks against measurements. In r²SCAN+rVV10, dimers' binding on metals had a median error of 47% (0.09 eV; always guessing the measured median gives 34%), too strong in 6 of 14, with the right sign in 10 of 11 changes over 0.1 eV. Lone atoms' binding, nearly all on metals, had a median error of 26% (0.53 eV; always guessing the measured median gives 15%), too strong in 21 of 26, with the right sign in 48 of 62 changes over 0.1 eV. Whether the flat cluster of six is the lower gave the observed wetting in 50 of 59 pairs, and wrongly said 'wets' in 9 and 'does not wet' in 0, while guessing that metals alone are wetted gets 50. No nitride, silica or passivated face was among these. A search of twice the effort from another seed, on 25 random pairs of this sort, ended over 0.1 eV lower for 8 of 129 structures and as much higher for 1 (by at most 1.2 eV, or 11% of that one's binding against free atoms). It found 6 forms that the first hadn't, and missed 3. With a denser mesh (and a metal one layer thicker) or a wider sheet, the binding per atom of 12 clusters of four against free atoms moved by at most 0.09 eV (2%). Heaped less flat moved by at most 0.11 eV (10% of its mean size), but for one case whose new search missed the lowest heap, by 2.0 eV.", "doubts": ["Some of these results are doubtful; see the notes after them."], "energies_eV": {"heaped less flat, for the whole cluster (positive if flat is lower)": {"PBEsol": 0.73, "r²SCAN+rVV10": 0.74, "RPBE": 0.58}, "binding per atom, against lone adatoms": {"PBEsol": 0.37, "r²SCAN+rVV10": 0.41, "RPBE": 0.27}, "binding of the last atom, against a lone adatom": {"PBEsol": 0.56, "r²SCAN+rVV10": 0.6, "RPBE": 0.42}, "energy per atom over the bulk metal": {"PBEsol": 0.2, "r²SCAN+rVV10": 0.26, "RPBE": 0.09}, "binding per atom, against free atoms": {"PBEsol": 3.87, "r²SCAN+rVV10": 3.88, "RPBE": 2.95}, "binding against two clusters, of 4 and 2 atoms": {"PBEsol": 0.81, "r²SCAN+rVV10": 0.86, "RPBE": 0.58}, "binding against two clusters, of 3 and 3 atoms": {"PBEsol": 1.01, "r²SCAN+rVV10": 1.02, "RPBE": 0.76}}, "agreement_on_the_sign": {"heaped less flat, for the whole cluster (positive if flat is lower)": "all 3 methods agree", "binding per atom, against lone adatoms": "all 3 methods agree"}, "structures_in_PBEsol": {"surface_cell_ang": [[11.91, 0.0], [-5.95, 8.42]], "flat": {"shape": "planar", "raised_atoms": 0, "distances_between_neighbours_ang": [2.45, 2.45, 2.46, 2.46, 2.49, 2.49, 2.7, 2.92, 2.92], "each_atom's_nearest_in_the_slab_ang": ["Ru 2.49, Ru 2.49", "Al 2.41, Al 2.51, Ru 2.73", "Al 2.41, Al 2.51, Ru 2.73", "Ru 2.46, Ru 2.46, Al 2.67, Al 2.83", "Ru 2.39, Ru 2.55, Al 2.62", "Ru 2.39, Ru 2.55, Al 2.62"], "heights_over_the_clean_slab's_highest_atom_but_H_ang": [2.03, 1.82, 1.82, 1.85, 1.86, 1.86], "largest_move_of_a_slab_atom_but_H_ang": 0.21, "bader_charge_e": -1.04, "atoms'_Hirshfeld_moments_muB": [0.0, 0.0, 0.0, 0.0, 0.0, 0.0], "moment_of_the_cell_muB": 0.0, "work_function_eV": 4.43, "binding_within_the_cluster_lifted_off_and_frozen_eV": 11.33, "binding_of_that_frozen_cluster_to_the_slab_eV": 11.91, "distance_to_its_periodic_image_ang": 5.4, "atoms_from_its_middle_ang": ["Cu 0.00 1.40 0.15", "Cu 1.35 -0.65 -0.05", "Cu -1.35 -0.65 -0.05", "Cu 0.00 -2.69 -0.02", "Cu -2.91 1.29 -0.01", "Cu 2.92 1.29 -0.01"], "nearest_slab_atoms_ang": ["Ru -1.43 1.46 -1.88", "Ru 1.43 1.46 -1.88", "Al 0.00 -0.71 -2.05", "Ru -1.68 -2.70 -1.83", "Ru 1.68 -2.70 -1.83", "Al -3.09 -0.56 -1.86", "Al 3.09 -0.56 -1.86", "Ru -4.64 1.48 -1.88", "Ru 4.64 1.48 -1.88", "Al 0.00 -4.67 -1.80", "Al -3.01 3.48 -1.80", "Al 3.01 3.48 -1.80", "Al 0.00 3.59 -1.80"]}, "heaped": {"shape": "three-dimensional", "raised_atoms": 1, "distances_between_neighbours_ang": [2.35, 2.36, 2.41, 2.42, 2.44, 2.44, 2.45, 2.45, 2.46, 2.75, 3.25], "each_atom's_nearest_in_the_slab_ang": ["Ru 2.46, Ru 2.60, Al 2.72", "Al 2.41, Al 2.47, Ru 2.71, Ru 2.73", "Al 2.40, Al 2.56, Ru 2.66", "Ru 2.50, Ru 2.52, Al 2.73, Al 2.82", "Ru 2.41, Ru 2.54, Al 2.71", "Al 3.63"], "heights_over_the_clean_slab's_highest_atom_but_H_ang": [1.99, 1.81, 1.88, 1.91, 1.91, 3.55], "largest_move_of_a_slab_atom_but_H_ang": 0.18, "bader_charge_e": -0.92, "atoms'_Hirshfeld_moments_muB": [0.0, 0.0, 0.0, 0.0, 0.0, 0.0], "moment_of_the_cell_muB": 0.0, "work_function_eV": 4.52, "binding_within_the_cluster_lifted_off_and_frozen_eV": 11.83, "binding_of_that_frozen_cluster_to_the_slab_eV": 10.69, "distance_to_its_periodic_image_ang": 5.5, "atoms_from_its_middle_ang": ["Cu 0.37 1.50 -0.19", "Cu 2.10 -0.24 -0.37", "Cu -1.14 -0.43 -0.29", "Cu 0.55 -2.15 -0.26", "Cu -2.38 1.67 -0.27", "Cu 0.50 -0.35 1.38"], "nearest_slab_atoms_ang": ["Al -2.56 -0.20 -2.22", "Ru -0.98 1.88 -2.21", "Al 3.66 -0.19 -2.20", "Al 0.50 -0.27 -2.25", "Ru 2.16 -2.28 -2.17", "Ru -1.10 -2.32 -2.16", "Ru -4.04 1.90 -2.18", "Ru 2.05 1.81 -2.14", "Al 0.54 -4.29 -2.09", "Al -2.47 3.94 -2.11", "Al 0.56 3.91 -2.10"]}}, "lone_adatom": {"binding_against_the_free_atom_eV": {"PBEsol": 3.5, "r²SCAN+rVV10": 3.47, "RPBE": 2.68}, "in_PBEsol": {"each_atom's_nearest_in_the_slab_ang": ["Ru 2.43, Ru 2.43, Al 2.74, Al 2.75"], "heights_over_the_clean_slab's_highest_atom_but_H_ang": [1.84], "largest_move_of_a_slab_atom_but_H_ang": 0.08, "bader_charge_e": -0.11, "atoms'_Hirshfeld_moments_muB": [0.0], "moment_of_the_cell_muB": 0.0, "work_function_eV": 4.57}}, "free_atom's_unpaired_electrons": {"PBEsol": 1.0, "r²SCAN+rVV10": 1.0, "RPBE": 1.0}, "bulk_metal_cohesive_energy_eV": {"PBEsol": 4.08, "r²SCAN+rVV10": 4.14, "RPBE": 3.04}, "clean_slab_in_PBEsol": {"work_function_eV": 4.78}, "other_runs": "Those of the lone adatom, the clean slab and the other references are in this pair's record of two atoms, and each smaller cluster's in its own.", "notes_on_the_results": {"doubts": ["The program questioned the state or energy of the lone adatom in r²SCAN+rVV10 (lower_energy_magnetic_state), the flat cluster of 5 in r²SCAN+rVV10 (lower_energy_magnetic_state), the flat cluster in r²SCAN+rVV10 (unconfirmed_state) and the clean slab in r²SCAN+rVV10 (lower_energy_magnetic_state).", "The clean slab is magnetic in r²SCAN+rVV10, which may be an artefact, and the energies there include whatever of that magnetism the metal quenches."]}, "run_times": ["relaxations with a learned potential, and not DFT, 5 runs (70 atoms): 1 to 25 s each on one shared H100.", "search for a cluster's structures on the learned potential PET-MAD-S v1.6.0 (70 atoms): 232 s on 8 vCPUs (Intel Xeon).", "search for a cluster's structures on the learned potential PET-OMat-S v1.0.0 (70 atoms): 153 s on 8 vCPUs (Intel Xeon).", "PBEsol points of a first look at a cluster, in the DFT code, 9 runs (70 atoms): 32 to 58 s each on 8 vCPUs (AMD EPYC, Intel Xeon).", "PBEsol points of a first look at a cluster (first steps chosen on PET-MAD-S v1.6.0, corrected to them), in the DFT code, 9 runs (70 atoms): 36 to 103 s each on 8 vCPUs (AMD EPYC, Intel Xeon).", "PBEsol points of a first look at a cluster (first steps chosen on PET-OMat-S v1.0.0, corrected to them), in the DFT code, 5 runs (70 atoms): 41 to 95 s each on 8 vCPUs (AMD EPYC, Intel Xeon).", "PBEsol points that relax a cluster, in the DFT code, 2 runs (70 atoms): 39 to 41 s each on 8 vCPUs (Intel Xeon).", "PBEsol points that relax a cluster, with the search for lower states (first steps chosen on PET-OMat-S v1.0.0, corrected to them), in the DFT code (70 atoms): 225 s on 16 vCPUs (AMD EPYC).", "PBEsol points that relax a cluster, with the search for lower states (first steps chosen on PET-MAD-S v1.6.0, corrected to them), in the DFT code, 2 runs (70 atoms): 225 to 255 s each on 16 vCPUs (AMD EPYC, Intel Xeon).", "PBEsol points that relax a cluster, with the search for lower states, in the DFT code (70 atoms): 171 s on 16 vCPUs (AMD EPYC).", "r²SCAN+rVV10 points that relax a cluster, with the search for lower states (first steps chosen on PET-OMat-S v1.0.0, corrected to them), in the DFT code (70 atoms): 2,132 s on 16 vCPUs (Intel Xeon).", "RPBE points that relax a cluster, with the search for lower states (first steps chosen on PET-OMat-S v1.0.0, corrected to them), in the DFT code (70 atoms): 188 s on 16 vCPUs (AMD EPYC).", "PBEsol single points of a cluster lifted off its slab, with the search for lower states, in the DFT code, 2 runs (6 atoms): 11 to 30 s each on 8 vCPUs (AMD EPYC, Intel Xeon).", "r²SCAN+rVV10 points that relax a cluster, with the search for lower states (first steps chosen on PET-MAD-S v1.6.0, corrected to them), in the DFT code (70 atoms): 506 s on 16 vCPUs (Intel Xeon).", "RPBE points that relax a cluster, with the search for lower states (first steps chosen on PET-MAD-S v1.6.0, corrected to them), in the DFT code (70 atoms): 244 s on 16 vCPUs (AMD EPYC)."]}